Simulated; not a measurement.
{"material": "Fm-3m LaTe(100) on Fm-3m ZrO₂(111)", "family": "metals on semiconductors and insulators", "design": {"substrate": "ZrO2 Fm-3m", "film": "LaTe", "fit": 1}, "method": "One abrupt interface between two stoichiometric slabs in vacuum, at 0 K, with the film strained to the substrate. Indices are on the axes of each space group's standard setting. Each crystal was relaxed beforehand in r²SCAN+rVV10 in VASP. The learned potential PET-MAD ranked its faces and endings, and with D3 chose the arrangement, and but for magnetic metals and some other magnets set the film's thinning and inner displacements and each slab's far face, which DFT holds as they are. r²SCAN+rVV10 in our DFT code (PAW, 480 eV, dipole correction) relaxed up to 6 Å on each side of the interface, and the same atoms of each slab alone, for up to three pairs of endings. The values are those of the pair with the highest work of separation less the cost of its two cuts, which is the potential's less what the bare slabs gain in DFT. Band edges are those of the unstrained bulk crystals in HSE06, plus any spin–orbit shift from r²SCAN in VASP, lined up by the atoms' potentials in each slab's middle, and followed to the interface along any field there.", "check_against_measurements": {"summary": "The barriers were compared with published measurements on 249 pairs, whatever face was measured and with a pair's two barriers related by its measured gap, and were 0.45 eV off for electrons and 0.53 for holes (root mean square), with the largest misses on wide gaps. Their differences between two substrates under one metal beat predicting none, though for electrons only narrowly without the gaps of over 5 eV, but those between two metals on one substrate didn't: they were 0.44 eV off against 0.38, though 70% of those measured at 0.2 eV or more had the right sign. The works were compared with those of 62 pairs, mostly from liquid drops on ceramics or glass and then raised by 28% (the median by which the solid metals' calculated surface energies exceed their liquids' measured surface tensions), and were 0.76 J/m² too high on average, most of all on nitrides, SiC and diamond, and their differences were worse than predicting none (1.04 against 0.54 J/m²). The dipole is unchecked. Where two metals' barriers were calculated to differ by 0.65 eV or more, the measured difference was typically a third of that, so a ranking of metals is the calculation's, and may not hold in real contacts. The 25 electron barriers that were calculated at 0.6 eV or less, with 1.5 eV or more for holes, were 0.5 eV too low on average. About a fifth of the library was added after this comparison: most of its magnets, ordered alloys and semimetals, every crystal of over 24 atoms, and those with Pr, Nd or a noble gas. Eleven electron barriers with those metals, seven of them Cr's, were then 0.77 eV off, or 0.43 without Cr on BN, which was 2.2 eV too low. Three more were stopped unfinished.", "properties": {"electron barrier": {"bar": "missed, with an error in a change of substrate of 0.63 eV, against a bar of 0.40 and 1.31 for predicting no change", "least_change_taken_as_resolved": "0.65 eV"}, "hole barrier": {"bar": "missed, with an error in a change of substrate of 0.80 eV, against a bar of 0.40 and 1.71 for predicting no change", "least_change_taken_as_resolved": "0.8 eV"}}, "failed": {"a barrier's change between two metals on one substrate": "an error of 0.44 eV, against a bar of 0.40 and 0.38 for predicting no change", "work of separation": "an error in a change of 1.04 J/m², against a bar of 0.45 and 0.54 for predicting no change"}}, "known_limit": "Against measurements of liquid metals on crystals with a gap, this method's works of separation did worse than predicting no change. They are those of ideal, clean faces, and can be many times the measured ones, above all on diamond, SiC and nitrides. Our DFT code often warns that a k-mesh, which is shifted off Γ, lacks the crystal's symmetry. For 107 bulk crystals with that warning, the HSE06 gaps were within 0.1 eV of VASP's. Its effect on the slabs is untested.", "warnings": ["Nothing tests how far the two crystals would react in time, or whether this interface could be grown. Other faces, endings or oxygen contents can give very different values."], "caution": "Some of these results are doubtful; see the notes after them.", "substrate": {"formula": "ZrO2", "space_group": "Fm-3m", "lattice_lengths_A": [5.081, 5.081, 5.081], "face": "(111)", "cells_in_the_ending": 1, "outer_planes_before_relaxing": "O, Zr at 0.7 Å, O at 1.5 Å, O at 2.9 Å", "on_the_relaxed_bare_face": "each element's outermost atom lies at a depth of 0.0 Å for O and 0.8 Å for Zr", "hse06_gap_eV": 5.0, "r2scan_rvv10_gap_without_spin_orbit_coupling_eV": 3.89, "spin_orbit_coupling_included": true, "bare_ionisation_energy_eV": 7.88, "bare_electron_affinity_eV": 2.89}, "film": {"formula": "LaTe", "space_group": "Fm-3m", "lattice_lengths_A": [6.466, 6.466, 6.466], "face": "(100)", "cells_in_the_ending": 1, "outer_planes_before_relaxing": "LaTe, LaTe at 3.2 Å", "on_the_relaxed_bare_face": "each element's outermost atom lies at a depth of 0.0 Å for Te and 0.5 Å for La", "note": "The lattice lengths are the unstrained crystal's, and the bare levels the strained film's.", "bare_work_function_eV": 2.91}, "fit": "5 cells of LaTe(100) on 9 of ZrO₂(111), with [001] along [1-21], in 100.6 Å² and 229 atoms; the film is strained by +0.0% and −3.8% in the plane and +0.7% along its normal", "values": {"electron_barrier_eV": 0.32, "hole_barrier_eV": 4.67, "work_of_separation_J_per_m2": 0.78, "shortest_distance_across_A": 2.31, "interface_dipole_eV": -0.3}, "standard_errors": {"electron_barrier_eV": 0.2, "hole_barrier_eV": 0.2, "interface_dipole_eV": 0.2}, "definitions": {"electron_barrier_eV": "The substrate's conduction edge less the Fermi level.", "hole_barrier_eV": "The Fermi level less the substrate's valence edge.", "work_of_separation_J_per_m2": "The energy to part the interface into two relaxed slabs, with the film still strained.", "shortest_distance_across_A": "The shortest distance between an atom of the substrate and one of the film.", "interface_dipole_eV": "How far joining raises the film's levels against the substrate's, from where a common vacuum level puts them.", "standard_errors": "Rough allowances for tied endings, a field in a slab, charge in r²SCAN's bands or a semimetal's gap on the k-mesh. They aren't statistical, and leave out the method's own error."}, "search": ["the learned potential PET-MAD, with D3's dispersion, relaxed 32 placings, and has a work of separation of 1.25 J/m² for this one", "ZrO₂ ends, before relaxing and in one cell of its face, in O, Zr at 0.7 Å, O at 1.5 Å, O at 2.9 Å", "LaTe ends, before relaxing and in one cell of its face, in LaTe, LaTe at 3.2 Å"], "other_endings": [], "bonding": "shortest distance across 2.31 Å (La–O, the film's atom first); contacts within 1.17 times their covalent radii and 0.7 Å of both atoms' shortest: La–O 7.0 per nm² at 2.31–2.59 Å", "structure": {"cell_A": [[0.0, 6.223, 0.0], [-16.167, -3.111, 0.0], [0.0, 0.0, 46.08]], "symbols": "O Zr O O Zr O O Zr O O Zr O O Zr O O Zr O O Zr O O Zr O O Zr O O Zr O O Zr O O Zr O O Zr O O Zr O O Zr O O Zr O O Zr O O Zr O O Zr O O Zr O O Zr O O Zr O O Zr O O Zr O O Zr O O Zr O O Zr O O Zr O O Zr O O Zr O O Zr O O Zr O O Zr O O Zr O O Zr O O Zr O O Zr O O Zr O O Zr O O Zr O O Zr O O Zr O O Zr O O Zr O O Zr O O Zr O O Zr O O Zr O O Zr O O Zr O O Zr O O Zr O O Zr O O Zr O O Zr O O Zr O O Zr O O Zr O O Zr O O Zr O O Zr O O Zr O O Zr O La Te La Te La Te La Te La Te La Te La Te La Te La Te La Te La Te La Te La Te La Te La Te La Te La Te La Te La Te La Te", "substrate_atoms": 189, "positions_from_the_learned_potential_A": [[-14.37, 2.07, 7.05], [-14.37, -0.01, 7.84], [-12.57, 1.04, 8.58], [-14.37, -0.0, 9.99], [-12.58, 1.03, 10.73], [-14.37, 2.07, 11.46], [-12.57, 1.04, 12.93], [-14.37, 2.07, 13.67], [-14.37, -0.0, 14.4], [-14.37, 2.07, 15.87], [-14.37, -0.0, 16.6], [-12.57, 1.04, 17.33], [-14.37, -0.0, 18.8], [-12.57, 1.04, 19.53], [-14.37, 2.07, 20.27], [-12.59, 1.06, 21.78], [-14.37, 2.1, 22.37], [-14.35, 0.03, 23.34], [-14.48, 2.03, 25.3], [-14.12, -0.05, 25.47], [-12.29, 1.06, 26.31], [-10.77, 2.07, 7.05], [-10.78, -0.01, 7.84], [-8.98, 1.04, 8.58], [-10.78, -0.0, 9.99], [-8.99, 1.03, 10.73], [-10.78, 2.07, 11.46], [-8.98, 1.04, 12.93], [-10.78, 2.07, 13.67], [-10.78, 0.0, 14.4], [-10.78, 2.07, 15.87], [-10.78, 0.0, 16.6], [-8.98, 1.04, 17.33], [-10.78, 0.0, 18.8], [-8.98, 1.04, 19.53], [-10.78, 2.07, 20.27], [-8.96, 1.05, 21.78], [-10.77, 2.03, 22.36], [-10.78, -0.0, 23.09], [-10.78, 2.14, 24.46], [-10.78, 0.23, 25.16], [-9.26, 1.06, 26.31], [-12.57, -1.04, 7.05], [-12.58, 3.1, 7.84], [-10.78, 4.15, 8.58], [-12.57, 3.11, 9.99], [-10.78, 4.15, 10.73], [-12.57, -1.04, 11.46], [-10.78, 4.15, 12.93], [-12.57, -1.04, 13.67], [-12.57, 3.11, 14.4], [-12.57, -1.04, 15.87], [-12.57, 3.11, 16.6], [-10.78, 4.15, 17.33], [-12.57, 3.11, 18.8], [-10.78, 4.15, 19.53], [-12.57, -1.04, 20.27], [-10.78, 4.08, 21.86], [-12.59, -1.06, 22.44], [-12.81, 3.11, 23.37], [-12.42, -1.04, 24.71], [-12.58, 3.11, 25.49], [-10.77, 3.46, 26.53], [-7.18, 2.07, 7.05], [-7.19, -0.01, 7.84], [-5.39, 1.04, 8.58], [-7.18, -0.0, 9.99], [-5.39, 1.03, 10.73], [-7.18, 2.07, 11.46], [-5.39, 1.04, 12.93], [-7.19, 2.07, 13.67], [-7.19, 0.0, 14.4], [-7.19, 2.07, 15.87], [-7.19, -0.0, 16.6], [-5.39, 1.04, 17.33], [-7.19, -0.0, 18.8], [-5.39, 1.04, 19.53], [-7.19, 2.07, 20.27], [-5.38, 1.07, 21.8], [-7.18, 2.1, 22.37], [-7.21, 0.02, 23.34], [-7.07, 2.03, 25.28], [-7.43, -0.05, 25.46], [-4.72, 1.38, 26.66], [-8.98, -1.04, 7.05], [-8.98, 3.1, 7.84], [-7.18, 4.15, 8.58], [-8.98, 3.11, 9.99], [-7.19, 4.15, 10.73], [-8.98, -1.04, 11.46], [-7.19, 4.15, 12.93], [-8.98, -1.04, 13.67], [-8.98, 3.11, 14.4], [-8.98, -1.04, 15.87], [-8.98, 3.11, 16.6], [-7.19, 4.15, 17.33], [-8.98, 3.11, 18.8], [-7.19, 4.15, 19.53], [-8.98, -1.04, 20.27], [-7.2, 4.18, 21.72], [-8.97, -1.07, 22.43], [-8.75, 3.11, 23.36], [-9.13, -1.05, 24.7], [-8.97, 3.1, 25.48], [-7.74, 4.43, 26.67], [-3.59, 2.07, 7.05], [-3.59, -0.01, 7.84], [-1.79, 1.04, 8.58], [-3.59, -0.0, 9.99], [-1.8, 1.03, 10.73], [-3.59, 2.07, 11.46], [-1.8, 1.04, 12.93], [-3.59, 2.07, 13.67], [-3.59, 0.0, 14.4], [-3.59, 2.07, 15.87], [-3.59, 0.0, 16.6], [-1.8, 1.04, 17.33], [-3.59, 0.0, 18.8], [-1.8, 1.04, 19.53], [-3.59, 2.07, 20.27], [-1.81, 0.98, 21.85], [-3.58, 2.02, 22.44], [-3.74, -0.09, 23.32], [-3.63, 2.12, 24.54], [-3.62, 0.0, 25.42], [-1.92, 1.05, 26.1], [-5.39, 5.19, 7.05], [-5.39, 3.1, 7.84], [-3.59, 4.15, 8.58], [-5.39, 3.11, 9.99], [-3.6, 4.15, 10.73], [-5.39, 5.18, 11.46], [-3.59, 4.15, 12.93], [-5.39, 5.19, 13.67], [-5.39, 3.11, 14.4], [-5.39, 5.19, 15.87], [-5.39, 3.11, 16.6], [-3.59, 4.15, 17.33], [-5.39, 3.11, 18.8], [-3.59, 4.15, 19.53], [-5.39, 5.19, 20.27], [-3.57, 4.09, 21.85], [-5.42, -1.04, 22.39], [-5.54, 3.23, 23.35], [-5.59, -0.96, 25.2], [-5.2, 3.1, 25.43], [-3.47, 4.16, 26.1], [-16.16, -1.04, 7.05], [-0.0, 6.21, 7.84], [-14.37, -2.08, 8.58], [-16.17, 3.11, 9.99], [-14.37, -2.08, 10.73], [-16.17, -1.04, 11.46], [-14.37, -2.07, 12.93], [0.0, 2.07, 13.67], [-0.0, 0.0, 14.4], [0.0, 2.07, 15.87], [-0.0, 0.0, 16.6], [-14.37, -2.07, 17.33], [-0.0, 0.0, 18.8], [-14.37, -2.07, 19.53], [0.0, 2.07, 20.27], [-14.36, -2.04, 21.72], [-16.13, -1.04, 22.39], [-16.01, -2.99, 23.36], [-15.97, -0.96, 25.22], [-0.19, -0.01, 25.44], [-13.8, -1.78, 26.68], [-1.79, 5.19, 7.05], [-1.8, 3.1, 7.84], [-16.16, 1.04, 8.58], [-1.8, 3.11, 9.99], [-0.0, 4.15, 10.73], [-1.8, 5.18, 11.46], [-0.0, 4.15, 12.93], [-1.8, 5.19, 13.67], [-1.8, 3.11, 14.4], [-1.8, 5.19, 15.87], [-1.8, 3.11, 16.6], [-0.0, 4.15, 17.33], [-1.8, 3.11, 18.8], [0.0, 4.15, 19.53], [-1.8, 5.19, 20.27], [-0.0, 4.18, 21.8], [-1.81, 5.13, 22.44], [-1.64, 3.02, 23.32], [-1.76, 5.23, 24.54], [-1.77, 3.12, 25.42], [-0.68, 4.49, 26.67], [-1.05, 1.66, 38.57], [-1.05, 4.77, 39.03], [-1.05, 4.77, 35.67], [-1.05, 1.65, 35.48], [-1.1, 1.6, 32.39], [-1.07, 4.72, 32.26], [-1.1, 4.62, 28.96], [-1.01, 1.52, 29.09], [-7.52, 1.66, 38.57], [-7.52, 4.77, 39.03], [-7.51, 4.77, 35.67], [-7.51, 1.65, 35.48], [-7.56, 1.63, 32.37], [-7.55, 4.74, 32.32], [-7.6, 4.58, 29.06], [-7.54, 1.48, 29.05], [-4.28, 4.77, 38.57], [-4.28, 1.66, 39.03], [-4.28, 1.65, 35.67], [-4.28, 4.77, 35.48], [-4.32, 4.71, 32.39], [-4.33, 1.6, 32.26], [-4.3, 1.51, 28.96], [-4.38, 4.63, 29.09], [-13.98, 1.66, 38.57], [-13.98, -1.45, 39.03], [-13.98, -1.46, 35.67], [-13.98, 1.65, 35.48], [-14.02, 1.63, 32.37], [-14.02, -1.48, 32.32], [-13.96, -1.64, 29.06], [-14.01, 1.48, 29.05], [-10.75, -1.45, 38.57], [-10.75, 1.66, 39.03], [-10.75, 1.65, 35.67], [-10.75, -1.46, 35.48], [-10.79, -1.43, 32.42], [-10.78, 1.69, 32.12], [-10.77, 1.84, 28.42], [-10.78, -1.26, 29.23]], "relaxed_positions_A": [[-14.37, 2.07, 7.05], [-14.37, -0.01, 7.84], [-12.57, 1.04, 8.58], [-14.37, -0.0, 9.99], [-12.58, 1.03, 10.73], [-14.37, 2.07, 11.46], [-12.57, 1.04, 12.93], [-14.37, 2.07, 13.67], [-14.37, 0.0, 14.4], [-14.37, 2.07, 15.87], [-14.37, 0.0, 16.6], [-12.57, 1.04, 17.33], [-14.37, 0.0, 18.8], [-12.57, 1.04, 19.53], [-14.37, 2.07, 20.27], [-12.63, 1.1, 21.74], [-14.35, 2.13, 22.43], [-14.34, 0.04, 23.36], [-14.43, 2.06, 25.34], [-14.02, 0.01, 25.52], [-12.24, 1.05, 26.31], [-10.77, 2.07, 7.05], [-10.78, -0.01, 7.84], [-8.98, 1.04, 8.58], [-10.78, -0.0, 9.99], [-8.99, 1.03, 10.73], [-10.78, 2.07, 11.46], [-8.98, 1.04, 12.93], [-10.78, 2.07, 13.67], [-10.78, 0.0, 14.4], [-10.78, 2.07, 15.87], [-10.78, 0.0, 16.6], [-8.98, 1.04, 17.33], [-10.78, 0.0, 18.8], [-8.98, 1.04, 19.53], [-10.78, 2.07, 20.27], [-8.92, 1.08, 21.68], [-10.65, 2.07, 22.4], [-10.82, 0.01, 22.98], [-10.88, 2.22, 24.46], [-10.69, 0.23, 25.1], [-9.33, 0.95, 26.48], [-12.57, -1.04, 7.05], [-12.58, 3.1, 7.84], [-10.78, 4.15, 8.58], [-12.57, 3.11, 9.99], [-10.78, 4.15, 10.73], [-12.57, -1.04, 11.46], [-10.78, 4.15, 12.93], [-12.57, -1.04, 13.67], [-12.57, 3.11, 14.4], [-12.57, -1.04, 15.87], [-12.57, 3.11, 16.6], [-10.78, 4.15, 17.33], [-12.57, 3.11, 18.8], [-10.78, 4.15, 19.53], [-12.57, -1.04, 20.27], [-10.83, 4.09, 21.79], [-12.6, -1.07, 22.47], [-12.84, 3.16, 23.36], [-12.37, -1.04, 24.68], [-12.56, 3.13, 25.53], [-10.78, 3.38, 26.59], [-7.18, 2.07, 7.05], [-7.19, -0.01, 7.84], [-5.39, 1.04, 8.58], [-7.18, -0.0, 9.99], [-5.39, 1.03, 10.73], [-7.18, 2.07, 11.46], [-5.39, 1.04, 12.93], [-7.19, 2.07, 13.67], [-7.19, 0.0, 14.4], [-7.19, 2.07, 15.87], [-7.19, 0.0, 16.6], [-5.39, 1.04, 17.33], [-7.19, 0.0, 18.8], [-5.39, 1.04, 19.53], [-7.19, 2.07, 20.27], [-5.37, 1.13, 21.82], [-7.18, 2.13, 22.47], [-7.16, -0.03, 23.26], [-7.1, 2.01, 25.24], [-7.62, 0.01, 25.39], [-4.67, 1.71, 26.78], [-8.98, -1.04, 7.05], [-8.98, 3.1, 7.84], [-7.18, 4.15, 8.58], [-8.98, 3.11, 9.99], [-7.19, 4.15, 10.73], [-8.98, -1.04, 11.46], [-7.19, 4.15, 12.93], [-8.98, -1.04, 13.67], [-8.98, 3.11, 14.4], [-8.98, -1.04, 15.87], [-8.98, 3.11, 16.6], [-7.19, 4.15, 17.33], [-8.98, 3.11, 18.8], [-7.19, 4.15, 19.53], [-8.98, -1.04, 20.27], [-7.19, 4.17, 21.63], [-8.97, -0.97, 22.52], [-8.85, 3.14, 23.21], [-9.25, -1.24, 24.7], [-9.02, 2.95, 25.4], [-7.62, 4.32, 26.58], [-3.59, 2.07, 7.05], [-3.59, -0.01, 7.84], [-1.79, 1.04, 8.58], [-3.59, -0.0, 9.99], [-1.8, 1.03, 10.73], [-3.59, 2.07, 11.46], [-1.8, 1.04, 12.93], [-3.59, 2.07, 13.67], [-3.59, 0.0, 14.4], [-3.59, 2.07, 15.87], [-3.59, 0.0, 16.6], [-1.8, 1.04, 17.33], [-3.59, 0.0, 18.8], [-1.8, 1.04, 19.53], [-3.59, 2.07, 20.27], [-1.71, 0.89, 21.81], [-3.45, 1.89, 22.48], [-3.6, -0.17, 23.32], [-4.19, 2.0, 24.38], [-3.84, 0.27, 25.53], [-1.96, 1.15, 25.68], [-5.39, 5.19, 7.05], [-5.39, 3.1, 7.84], [-3.59, 4.15, 8.58], [-5.39, 3.11, 9.99], [-3.6, 4.15, 10.73], [-5.39, 5.18, 11.46], [-3.59, 4.15, 12.93], [-5.39, 5.19, 13.67], [-5.39, 3.11, 14.4], [-5.39, 5.19, 15.87], [-5.39, 3.11, 16.6], [-3.59, 4.15, 17.33], [-5.39, 3.11, 18.8], [-3.59, 4.15, 19.53], [-5.39, 5.19, 20.27], [-3.66, 3.99, 21.83], [-5.45, -1.01, 22.43], [-5.88, 3.54, 23.53], [-5.65, -0.7, 25.28], [-5.35, 3.32, 25.53], [-3.46, 4.28, 25.71], [-16.16, -1.04, 7.05], [-0.0, 6.21, 7.84], [-14.37, -2.08, 8.58], [-16.17, 3.11, 9.99], [-14.37, -2.08, 10.73], [-16.17, -1.04, 11.46], [-14.37, -2.07, 12.93], [0.0, 2.07, 13.67], [0.0, 0.0, 14.4], [0.0, 2.07, 15.87], [0.0, 0.0, 16.6], [-14.37, -2.07, 17.33], [0.0, 0.0, 18.8], [-14.37, -2.07, 19.53], [0.0, 2.07, 20.27], [-14.36, -2.03, 21.63], [-16.11, -1.0, 22.44], [-15.72, -2.66, 23.54], [-15.91, -0.73, 25.45], [-0.12, 0.15, 25.53], [-13.77, -1.75, 26.69], [-1.79, 5.19, 7.05], [-1.8, 3.1, 7.84], [-16.16, 1.04, 8.58], [-1.8, 3.11, 9.99], [-0.0, 4.15, 10.73], [-1.8, 5.18, 11.46], [0.0, 4.15, 12.93], [-1.8, 5.19, 13.67], [-1.8, 3.11, 14.4], [-1.8, 5.19, 15.87], [-1.8, 3.11, 16.6], [0.0, 4.15, 17.33], [-1.8, 3.11, 18.8], [0.0, 4.15, 19.53], [-1.8, 5.19, 20.27], [-0.01, 4.24, 21.82], [-1.94, 5.01, 22.48], [-1.76, 2.91, 23.34], [-1.2, 5.05, 24.37], [-1.63, 3.35, 25.54], [-0.77, 4.78, 26.78], [-1.1, 1.67, 38.6], [-1.1, 4.78, 39.06], [-1.1, 4.77, 35.7], [-1.1, 1.66, 35.51], [-1.12, 1.66, 32.21], [-1.09, 4.77, 32.4], [-1.08, 4.79, 29.09], [-1.07, 1.68, 28.87], [-7.57, 1.67, 38.6], [-7.57, 4.78, 39.06], [-7.57, 4.77, 35.7], [-7.57, 1.66, 35.51], [-7.56, 1.64, 32.37], [-7.55, 4.75, 32.3], [-7.58, 4.65, 28.86], [-7.56, 1.55, 29.13], [-4.34, 4.78, 38.6], [-4.34, 1.66, 39.06], [-4.34, 1.66, 35.7], [-4.33, 4.77, 35.51], [-4.31, 4.77, 32.22], [-4.34, 1.66, 32.4], [-4.32, 1.7, 29.08], [-4.35, 4.81, 28.86], [-14.04, 1.67, 38.6], [-14.04, -1.45, 39.06], [-14.04, -1.45, 35.7], [-14.03, 1.66, 35.51], [-14.04, 1.65, 32.31], [-14.04, -1.46, 32.38], [-14.01, -1.56, 29.05], [-14.01, 1.56, 29.04], [-10.8, -1.45, 38.6], [-10.8, 1.66, 39.06], [-10.8, 1.66, 35.7], [-10.8, -1.45, 35.51], [-10.8, -1.44, 32.41], [-10.8, 1.67, 32.22], [-10.78, 1.75, 28.34], [-10.79, -1.36, 29.27]], "largest_force_eV_per_A": 0.102}, "notes_on_the_results": {"warnings": ["The Fermi level has reached r²SCAN's own conduction band, whose carriers hold it back, so the barriers are less sure. The edges are read just behind the relaxed atoms.", "Relaxation hadn't settled in the joined cell (0.10 eV/Å)."]}, "run_times": ["structure search with the learned potential PET-MAD and D3 (229 atoms): 713 s on 16 vCPUs (AMD EPYC).", "r²SCAN+rVV10 potentials and edges of a bulk crystal in our DFT code (3 atoms): 3 s on 16 vCPUs (AMD EPYC).", "HSE06 band edges of a bulk crystal in our DFT code (3 atoms): 7 s on 16 vCPUs (Intel Xeon).", "r²SCAN+rVV10 relaxation of a slab in our DFT code, 5 runs (40 to 229 atoms): 88 to 3,883 s each on 16 vCPUs (AMD EPYC, Intel Xeon).", "r²SCAN+rVV10 single point of a slab in our DFT code (229 atoms): 218 s on 60 vCPUs (AMD EPYC).", "r²SCAN+rVV10 single point of a slab in our DFT code, 2 runs (40 to 189 atoms): 29 to 280 s each on 16 vCPUs (AMD EPYC, Intel Xeon)."]}